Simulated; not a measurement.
{"property": "segregation of a dopant, solute or vacancy to a planar fault", "host": "C", "host_structure": "diamond-cubic", "fault": "intrinsic stacking fault on (1 1 1)", "guest": "Sb on a site of C, at a charge of +1", "series": ["Guests on sites of C at the intrinsic stacking fault on (1 1 1) in diamond-cubic C"], "definition": "A segregation energy is that of the cell with the guest at a site, less that with it at the reference, 10.6 Å from the fault's middle. A negative one means that the fault binds the guest. The cell has a uniform background of opposite charge, and no free carriers. The record is for this charge alone, which needn't be the stable one.", "method": "r²SCAN in VASP 6.6.1, with plane waves and PAW, in a fixed periodic cell of 264 sites, in which the faults lie 23 Å apart and the guest 8.7 Å from its images. The learned potential PET-MAD, which knows no charge, relaxed 24 starts, with the guest or its neighbours pushed off each site. r²SCAN relaxed every atom, from each ideal site, shaken and without symmetry. It took the PAW files C and Sb_GW, and our own optimiser moved the atoms. Any Bader charges are critic2's, on VASP's grid, and any moments are within the PAW spheres. The plane waves had a cutoff of 500 eV, with Gaussian smearing of 0.01 eV, and energies are taken to zero width. The k-mesh was 3×3×1, shifted off Γ. Each final structure was run with and without spin, unless it had closed shells and a gap of over 0.4 eV, and the lower state kept. HSE06 and PBEsol repeated the main sites as single points on r²SCAN's structures, at 500 and 500 eV. The structures were scaled by 0.998 for PBEsol, which brings the pure host to that functional's own volume. HSE06 began from r²SCAN's spin, at the one k-point (¼, ¼, ¼) and with a coarser grid for the orbitals, and its energies add r²SCAN's change from those to its own mesh and grid. There is no spin–orbit coupling, and no vibration or temperature. Neighbours are listed out to 1.88 Å, or to 1.22 times the nearest one's distance if that is more. The clean fault's and the perfect crystal's values are from smaller cells, with their own meshes and cutoffs. VASP's warning BRMIX is harmless where it comes from starting a charged cell with neutral atoms' densities.", "known_errors": "No segregation energy has been checked against a measurement. Wider or longer cells moved ten guests' energies by 0.003 eV (3%) on average, and at most by 0.019. A search with about three times the starts, and harder shakes, changed one of 32 cases drawn at random by over 0.01 eV: an interstitial H, by 0.08. None of those guests had a lone pair. Any checks and tests that are quoted were made in another program, our DFT code, on like cells. On 33 cases in semiconductors, the two programs' segregation energies differed on average by 0.005 eV (2%) in r²SCAN and 0.004 (2%) in HSE06, and at most by 0.04 of 1.5 eV.", "segregation_energy_on_the_site_nearest_the_fault's_middle_eV": {"r2SCAN": -0.799, "HSE06": -0.753, "PBEsol": -0.756}, "agreement": "The methods agree on the sign. They span 0.046, or 6% of their mean size.", "sites": [{"height_ang": -0.26, "segregation_energy_eV": {"r2SCAN": -0.799, "HSE06": -0.753, "PBEsol": -0.756}, "r2SCAN": {"without_the_guest": {"stacking": "hexagonal", "neighbours_ang": "3 C at 1.545, 1 C at 1.564"}, "neighbours_ang": "4 C at 1.887", "move_off_the_site_ang": 0.02, "bader_charge_e": 1.9, "gap_on_a_mesh_that_misses_the_band_edges_eV": 4.18}}, {"height_ang": -1.82, "segregation_energy_eV": {"r2SCAN": -0.392, "HSE06": -0.375, "PBEsol": -0.381}, "r2SCAN": {"without_the_guest": {"stacking": "hexagonal", "neighbours_ang": "3 C at 1.543, 1 C at 1.564"}, "neighbours_ang": "4 C at 1.880", "move_off_the_site_ang": 0.02, "bader_charge_e": 1.9, "gap_on_a_mesh_that_misses_the_band_edges_eV": 4.16}}, {"height_ang": -2.34, "segregation_energy_eV": {"r2SCAN": -0.341}, "r2SCAN": {"without_the_guest": {"stacking": "cubic", "neighbours_ang": "4 C at 1.542"}, "neighbours_ang": "4 C at 1.884", "move_off_the_site_ang": 0.0, "bader_charge_e": 1.9, "gap_on_a_mesh_that_misses_the_band_edges_eV": 4.14}}, {"height_ang": -3.88, "segregation_energy_eV": {"r2SCAN": 0.069}, "r2SCAN": {"without_the_guest": {"stacking": "cubic", "neighbours_ang": "4 C at 1.541"}, "neighbours_ang": "4 C at 1.875", "move_off_the_site_ang": 0.0, "bader_charge_e": 1.9, "gap_on_a_mesh_that_misses_the_band_edges_eV": 4.09}}, {"height_ang": -10.05, "segregation_energy_eV": {"r2SCAN": -0.001}, "r2SCAN": {"without_the_guest": {"stacking": "cubic", "neighbours_ang": "4 C at 1.542"}, "neighbours_ang": "4 C at 1.877", "move_off_the_site_ang": 0.01, "bader_charge_e": 1.9, "gap_on_a_mesh_that_misses_the_band_edges_eV": 3.88}}, {"height_ang": 10.57, "role": "the reference", "stands_at_eV": 0.0, "r2SCAN": {"without_the_guest": {"stacking": "cubic", "neighbours_ang": "4 C at 1.542"}, "neighbours_ang": "4 C at 1.877", "move_off_the_site_ang": 0.01, "bader_charge_e": 1.9, "gap_on_a_mesh_that_misses_the_band_edges_eV": 3.87}}], "clean_fault_r2SCAN": {"energy_mJ_per_m2": 287, "expansion_along_the_normal_ang": 0.058, "volume_for_each_site_ang3": 5.66}, "perfect_crystal_r2SCAN": {"space_group": "Fd-3m (227)", "unstrained_cell_to_which_the_indices_refer": {"a_ang": 3.561, "b_ang": 3.561, "c_ang": 3.561, "alpha": 90.0, "beta": 90.0, "gamma": 90.0}, "bulk_modulus_at_fixed_shape_and_sites_GPa": 452, "unstrained_gap_on_its_own_denser_mesh_eV": 4.36}, "structures_r2SCAN": {"about": "The atoms are those nearest the guest, in Å from it, with z along the fault's normal.", "cell_ang": [[7.554, -4.361, 0.0], [0.0, 8.722, 0.0], [0.0, 0.0, 22.672]], "at_a_height_of_-0.26_ang": ["Sb 0.000 0.000 0.000", "C 1.531 0.884 0.660", "C 0.000 -1.768 0.660", "C -1.531 0.884 0.660", "C 0.000 0.000 -1.889", "C 1.320 2.240 0.033", "C 2.600 0.024 0.033", "C -1.280 -2.263 0.033", "C 1.279 -2.263 0.033", "C -2.600 0.024 0.033", "C -1.321 2.240 0.033", "C 0.000 -1.488 -2.160", "C 1.289 0.745 -2.160", "C -1.290 0.745 -2.160", "C 0.000 0.000 2.635", "C 1.317 0.761 2.172", "C 0.000 -1.521 2.172", "C -1.318 0.761 2.171"], "at_the_reference": ["Sb 0.000 0.000 0.000", "C 1.527 0.882 -0.642", "C 0.000 -1.763 -0.642", "C -1.527 0.882 -0.642", "C 0.000 0.000 1.880", "C 2.598 0.020 -0.023", "C 1.282 -2.260 -0.023", "C 1.316 2.241 -0.023", "C -1.283 -2.260 -0.022", "C -2.599 0.020 -0.023", "C -1.317 2.241 -0.023", "C -1.288 -0.743 2.145", "C 1.288 -0.743 2.145", "C 0.000 1.488 2.145", "C 1.315 0.760 -2.138", "C 0.000 -1.519 -2.138", "C -1.316 0.760 -2.138"]}, "run_times": ["r²SCAN relaxation of the perfect crystal, in VASP (2 atoms): 87 s on 16 vCPUs (AMD EPYC).", "r²SCAN relaxation of a fault, with single points of it and of the perfect crystal, in VASP (22 atoms): 213 s on 32 vCPUs (AMD EPYC).", "a search of a guest's sites and forms on the learned potential PET-MAD (264 atoms): 502 s on 16 vCPUs (AMD EPYC).", "r²SCAN runs of the wide cell without a guest, in VASP, 2 runs (264 atoms): 807 to 15,160 s each on 32 vCPUs (AMD EPYC).", "r²SCAN relaxation and single point of a guest at one site, in VASP, 6 runs (264 atoms): 6,527 to 12,589 s each on 32 vCPUs (AMD EPYC).", "HSE06 single points on r²SCAN's structures, in VASP, 3 runs (264 atoms): 2,381 to 2,815 s each on 32 vCPUs (AMD EPYC).", "PBEsol search for the perfect crystal's volume, in VASP (2 atoms): 15 s on 16 vCPUs (AMD EPYC).", "PBEsol single points on r²SCAN's structures, in VASP, 3 runs (264 atoms): 506 to 1,376 s each on 32 vCPUs (AMD EPYC)."]}